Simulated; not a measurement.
{"series": "Adsorption of butyl compounds, BuX, on amorphous SiO₂ with 4.1 F per nm²", "what_changes": "the head group X", "about": "These values are gathered from the members' own records, and the series may have further members that aren't given here. A pair of members is compared in the methods that have both. The methods disagree on it if two put it in opposite orders, each by more than any stated margin, and it's otherwise too close to tell if one is within that margin. Signs are counted likewise. A percentage is null where the mean size is within the margin. Agreement between methods doesn't show that they're right.", "quantities": [{"quantity": "adsorption energy, in eV", "methods_and_checks": ["Plane-wave PAW DFT, with one adsorbate in a periodic slab's cell. A learned potential proposed the poses, r²SCAN+rVV10 relaxed the best, and the other functionals took its lowest structure, which they relaxed again on metals and left as it was elsewhere, so another form may be lower in them. Each value is for the lowest structure found in which the adsorbate stays whole, counted from the clean slab and the free adsorbate, and is negative for binding. A member that reacted in every start, or in effect in its lowest structure, is missing. Reactions weren't searched for and no barrier was calculated, so a member with no remark on a lower product may be only metastable too. Members can also differ in their cell, as each one's coverage shows, and unlike surfaces in their slab's thickness and in how fully they're ended."], "members": [{"member": "BuNH2", "note": "0.7 per nm²; N bonded to the surface's Si at 1.91 Å, reaching below the outermost atoms; counted from a metastable form of the clean slab; its class is unchecked against measurements; its own record has a doubt", "r²SCAN+rVV10": -0.97, "rev-vdW-DF2": -0.83, "RPBE-D3": -0.7, "HSE06-D3": -0.99, "ωB97M-V": -0.97}, {"member": "BuOH", "note": "0.7 per nm²; no bond to the surface, reaching below the outermost atoms; counted from a metastable form of the clean slab; its class is unchecked against measurements", "r²SCAN+rVV10": -0.66, "rev-vdW-DF2": -0.58, "RPBE-D3": -0.57, "HSE06-D3": -0.68, "ωB97M-V": -0.72}, {"member": "BuSH", "note": "0.7 per nm²; no bond to the surface, reaching below the outermost atoms; counted from a metastable form of the clean slab; its class is unchecked against measurements", "r²SCAN+rVV10": -0.66, "rev-vdW-DF2": -0.57, "RPBE-D3": -0.57, "HSE06-D3": -0.73, "ωB97M-V": -0.72}, {"member": "BuPO3H2", "note": "0.7 per nm²; O bonded to the surface's Si at 1.74 Å, hydrogen-bonded, reaching below the outermost atoms; counted from a metastable form of the clean slab; its class is unchecked against measurements", "r²SCAN+rVV10": -1.4, "rev-vdW-DF2": -1.17, "RPBE-D3": -0.89, "HSE06-D3": -1.5, "ωB97M-V": -1.44}], "agreement": {"margin": 0.05, "all methods": {"on_each_member's_sign": {"agree": 4, "disagree": 0}, "on_each_pair's_order": {"agree": 5, "disagree": 0, "too_close_to_tell": 1}}, "rev-vdW-DF2 against r²SCAN+rVV10": {"on_each_member's_sign": {"agree": 4, "disagree": 0}, "on_each_pair's_order": {"agree": 5, "disagree": 0, "too_close_to_tell": 1}, "mean_difference": 0.135, "mean_absolute_difference_as_percent_of_the_mean_size": 14.6, "mean_absolute_difference_in_changes_between_members_as_percent_of_their_mean_size": 19.8}, "RPBE-D3 against r²SCAN+rVV10": {"on_each_member's_sign": {"agree": 4, "disagree": 0}, "on_each_pair's_order": {"agree": 5, "disagree": 0, "too_close_to_tell": 1}, "mean_difference": 0.24, "mean_absolute_difference_as_percent_of_the_mean_size": 26.0, "mean_absolute_difference_in_changes_between_members_as_percent_of_their_mean_size": 56.9}, "HSE06-D3 against r²SCAN+rVV10": {"on_each_member's_sign": {"agree": 4, "disagree": 0}, "on_each_pair's_order": {"agree": 5, "disagree": 0, "too_close_to_tell": 1}, "mean_difference": -0.0525, "mean_absolute_difference_as_percent_of_the_mean_size": 5.7, "mean_absolute_difference_in_changes_between_members_as_percent_of_their_mean_size": 11.5}, "ωB97M-V against r²SCAN+rVV10": {"on_each_member's_sign": {"agree": 4, "disagree": 0}, "on_each_pair's_order": {"agree": 5, "disagree": 0, "too_close_to_tell": 1}, "mean_difference": -0.04, "mean_absolute_difference_as_percent_of_the_mean_size": 4.3, "mean_absolute_difference_in_changes_between_members_as_percent_of_their_mean_size": 7.9}}}]}